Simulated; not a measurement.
{"series": "Core-level shifts of the host's atoms around a guest on a site of Ti next to an interstitial H in rutile TiO₂", "what_changes": "the guest and the charge, and with them at times the shape or the kind of site", "about": "These values are gathered from the members' own records, and the series may have further members that aren't given here. A pair of members is compared in the methods that have both. The methods disagree on it if two put it in opposite orders, each by more than any stated margin, and it's otherwise too close to tell if one is within that margin. Signs are counted likewise. A percentage is null where the mean size is within the margin. Agreement between methods doesn't show that they're right.", "quantities": [{"quantity": "the O 1s shift of any O that is bonded to H, or else of the defect's own O, or else of the one whose bonds it changes most, or if our count of bonds finds none, of the one within 5.5 Å that has the largest initial-state shift, against its own site in the perfect crystal (or, if it's on none, the mean of the sites), in eV", "methods_and_checks": ["Each is a ΔSCF shift in VASP, with a whole core hole, on r²SCAN's structure in a cell of 144 sites, and is positive for a higher binding energy. A small v is a vacancy. This method missed its lab check: r²SCAN's shifts of hosts' atoms were a mean 56% off those measured for the same bonds at surfaces, at interfaces and in films, mostly too large at charged defects and too small at neutral ones, and its shifts of guests were 89% off. That of Si–H in silicon had the wrong sign, and no metal's line was checked."], "members": [{"member": "Al_Ti–H_i(0)", "note": "The O is on or near a site of its own, 1.0 Å from the nearest part of the defect, and has 1 H at 0.98 Å, 1 Al at 1.95 Å and 2 Ti at 2.15 to 2.16 Å.", "r²SCAN": 1.84, "HSE06": 1.83, "PBEsol": 1.69}, {"member": "Ga_Ti–H_i(0)", "note": "The O is on or near a site of its own, 1.0 Å from the nearest part of the defect, and has 1 H at 0.98 Å, 1 Ga at 2.03 Å and 2 Ti at 2.13 to 2.14 Å.", "r²SCAN": 1.77, "HSE06": 1.77, "PBEsol": 1.63}, {"member": "Mg_Ti–H_i(-1)", "note": "The O is on or near a site of its own, 1.0 Å from the nearest part of the defect, and has 1 H at 0.98 Å, 1 Mg at 2.07 Å and 2 Ti at 2.09 Å.", "r²SCAN": 1.53, "HSE06": 1.52, "PBEsol": 1.38}], "agreement": {"margin": 0.1, "all methods": {"on_each_member's_sign": {"agree": 3, "disagree": 0}, "on_each_pair's_order": {"agree": 2, "disagree": 0, "too_close_to_tell": 1}}, "HSE06 against r²SCAN": {"on_each_member's_sign": {"agree": 3, "disagree": 0}, "on_each_pair's_order": {"agree": 2, "disagree": 0, "too_close_to_tell": 1}, "mean_difference": -0.00667, "mean_absolute_difference_as_percent_of_the_mean_size": 0.4, "mean_absolute_difference_in_changes_between_members_as_percent_of_their_mean_size": 3.2}, "PBEsol against r²SCAN": {"on_each_member's_sign": {"agree": 3, "disagree": 0}, "on_each_pair's_order": {"agree": 2, "disagree": 0, "too_close_to_tell": 1}, "mean_difference": -0.147, "mean_absolute_difference_as_percent_of_the_mean_size": 8.6, "mean_absolute_difference_in_changes_between_members_as_percent_of_their_mean_size": 3.2}}}]}